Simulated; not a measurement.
{"series": "Wet etching by H₂O₂ with NH₃, as an oxidant, with 3 further water molecules: Ge–H, with SiH₃ or GeH₃ on the centre", "what_changes": "the number of GeH₃ groups on the centre", "about": "These values are gathered from the members' own records, and the series may have further members that aren't given here. A pair of members is compared in the methods that have both. The methods disagree on it if two put it in opposite orders, each by more than any stated margin, and it's otherwise too close to tell if one is within that margin. Signs are counted likewise. A percentage is null where the mean size is within the margin. Agreement between methods doesn't show that they're right.", "quantities": [{"quantity": "the free-energy barrier at 25 °C, in kJ/mol, as the largest rise from the separate reactants, their complex or an intermediate", "methods_and_checks": ["Each cluster is a free molecule, whose name gives the bond that breaks after a dash, or as atoms 1 and 2 of its SMILES, and one step's rate isn't a film's etch rate. The functionals' values are def2-TZVPD single points by PySCF 2.15.1, in SMD water unless another continuum is named, on B3LYP-D4's structures, which a learned potential proposed, and with B3LYP-D4's vibrations. Any CCSD(T) is Psi4 1.11's DLPNO, with MP2's correction to the basis limit and ωB97M-V's solvation. The separate reactants are the cluster alone, and the etchant with its waters, each at 1 mol/L but for water, which is pure. Every method's barrier is along the path whose top is the lowest found by ωB97M-V, though it may start from a minimum beside that path, and every method's highest free energy is on that same path, which needn't be the lowest by the other methods. These calculations missed their check against measurements. ωB97M-V's barriers are 13 kJ/mol (17%) off on average for molecules in water, and order 49 of 53 clearly different pairs rightly, but its differences are about as far off as the measured ones are large. Against films' etch rates it's 27 kJ/mol (30%) off for Si, Ge and their compounds, and 44 (54%) too low for metals' oxides. It orders only 24 of 35 clear pairs of films rightly, and wrongly makes nitride faster than silica in dilute HF, and Ge slower than Si in H₂O₂.", "In our oxidations by peroxides, ωB97M-V is on average 14 kJ/mol (about 12% of the barrier) above CCSD(T) at 100 highest saddles whose O–O is over 1.7 Å, by up to 49, but on average level with it at 292 shorter ones. So a barrier with a long O–O is probably too high, and its choice between two mechanisms with unlike O–O lengths is unreliable.", "The products' complex is the lowest oxidised form that was found, which may lie further steps beyond the last saddle.", "The etchant's parts start together, and the cost of bringing them together from a dilute bath is left out."], "members": [{"member": "Ge(SiH₃)₃–H", "note": "Oxidation in one step. Its zero leaves out the coming together of NH₃ and H₂O₂ from a dilute bath, whose free energy is +3 kJ/mol by ωB97M-V at 1 mol/L, from three waters round each. Its record lists a doubt.", "ωB97M-V": 152.2, "PBE0-D3(BJ)": 122.9, "r²SCAN-D4": 88.1, "LC-ωPBE-D3(BJ)": 171.8, "ωB97M-V in C-PCM": 166.9}, {"member": "Ge(GeH₃)₃–H", "note": "Oxidation in one step. Its zero leaves out the coming together of NH₃ and H₂O₂ from a dilute bath, whose free energy is +3 kJ/mol by ωB97M-V at 1 mol/L, from three waters round each.", "ωB97M-V": 146.7, "PBE0-D3(BJ)": 120.0, "r²SCAN-D4": 86.4, "LC-ωPBE-D3(BJ)": 165.1, "ωB97M-V in C-PCM": 170.7}], "agreement": {"margin": 4.0, "all methods": {"on_each_member's_sign": {"agree": 2, "disagree": 0}, "on_each_pair's_order": {"agree": 0, "disagree": 0, "too_close_to_tell": 1}}, "PBE0-D3(BJ) against ωB97M-V": {"on_each_member's_sign": {"agree": 2, "disagree": 0}, "on_each_pair's_order": {"agree": 0, "disagree": 0, "too_close_to_tell": 1}, "mean_difference": -28.0, "mean_absolute_difference_as_percent_of_the_mean_size": 18.7, "mean_absolute_difference_in_changes_between_members_as_percent_of_their_mean_size": 47.3}, "r²SCAN-D4 against ωB97M-V": {"on_each_member's_sign": {"agree": 2, "disagree": 0}, "on_each_pair's_order": {"agree": 0, "disagree": 0, "too_close_to_tell": 1}, "mean_difference": -62.2, "mean_absolute_difference_as_percent_of_the_mean_size": 41.6, "mean_absolute_difference_in_changes_between_members_as_percent_of_their_mean_size": 69.1}, "LC-ωPBE-D3(BJ) against ωB97M-V": {"on_each_member's_sign": {"agree": 2, "disagree": 0}, "on_each_pair's_order": {"agree": 1, "disagree": 0}, "mean_difference": 19.0, "mean_absolute_difference_as_percent_of_the_mean_size": 12.7, "mean_absolute_difference_in_changes_between_members_as_percent_of_their_mean_size": 21.8}, "ωB97M-V in C-PCM against ωB97M-V": {"on_each_member's_sign": {"agree": 2, "disagree": 0}, "on_each_pair's_order": {"agree": 0, "disagree": 0, "too_close_to_tell": 1}, "mean_difference": 19.4, "mean_absolute_difference_as_percent_of_the_mean_size": 12.9, "mean_absolute_difference_in_changes_between_members_as_percent_of_their_mean_size": 169.1}}}, {"quantity": "the path's highest free energy above the separate reactants at 25 °C, in kJ/mol", "methods_and_checks": ["Each cluster is a free molecule, whose name gives the bond that breaks after a dash, or as atoms 1 and 2 of its SMILES, and one step's rate isn't a film's etch rate. The functionals' values are def2-TZVPD single points by PySCF 2.15.1, in SMD water unless another continuum is named, on B3LYP-D4's structures, which a learned potential proposed, and with B3LYP-D4's vibrations. Any CCSD(T) is Psi4 1.11's DLPNO, with MP2's correction to the basis limit and ωB97M-V's solvation. The separate reactants are the cluster alone, and the etchant with its waters, each at 1 mol/L but for water, which is pure. Every method's barrier is along the path whose top is the lowest found by ωB97M-V, though it may start from a minimum beside that path, and every method's highest free energy is on that same path, which needn't be the lowest by the other methods. These calculations missed their check against measurements. ωB97M-V's barriers are 13 kJ/mol (17%) off on average for molecules in water, and order 49 of 53 clearly different pairs rightly, but its differences are about as far off as the measured ones are large. Against films' etch rates it's 27 kJ/mol (30%) off for Si, Ge and their compounds, and 44 (54%) too low for metals' oxides. It orders only 24 of 35 clear pairs of films rightly, and wrongly makes nitride faster than silica in dilute HF, and Ge slower than Si in H₂O₂.", "In our oxidations by peroxides, ωB97M-V is on average 14 kJ/mol (about 12% of the barrier) above CCSD(T) at 100 highest saddles whose O–O is over 1.7 Å, by up to 49, but on average level with it at 292 shorter ones. So a barrier with a long O–O is probably too high, and its choice between two mechanisms with unlike O–O lengths is unreliable.", "The products' complex is the lowest oxidised form that was found, which may lie further steps beyond the last saddle.", "The etchant's parts start together, and the cost of bringing them together from a dilute bath is left out."], "members": [{"member": "Ge(SiH₃)₃–H", "ωB97M-V": 152.2, "PBE0-D3(BJ)": 122.9, "r²SCAN-D4": 88.1, "LC-ωPBE-D3(BJ)": 171.8, "ωB97M-V in C-PCM": 166.9}, {"member": "Ge(GeH₃)₃–H", "ωB97M-V": 146.7, "PBE0-D3(BJ)": 120.0, "r²SCAN-D4": 86.4, "LC-ωPBE-D3(BJ)": 165.1, "ωB97M-V in C-PCM": 170.7}], "agreement": {"margin": 4.0, "all methods": {"on_each_member's_sign": {"agree": 2, "disagree": 0}, "on_each_pair's_order": {"agree": 0, "disagree": 0, "too_close_to_tell": 1}}, "PBE0-D3(BJ) against ωB97M-V": {"on_each_member's_sign": {"agree": 2, "disagree": 0}, "on_each_pair's_order": {"agree": 0, "disagree": 0, "too_close_to_tell": 1}, "mean_difference": -28.0, "mean_absolute_difference_as_percent_of_the_mean_size": 18.7, "mean_absolute_difference_in_changes_between_members_as_percent_of_their_mean_size": 47.3}, "r²SCAN-D4 against ωB97M-V": {"on_each_member's_sign": {"agree": 2, "disagree": 0}, "on_each_pair's_order": {"agree": 0, "disagree": 0, "too_close_to_tell": 1}, "mean_difference": -62.2, "mean_absolute_difference_as_percent_of_the_mean_size": 41.6, "mean_absolute_difference_in_changes_between_members_as_percent_of_their_mean_size": 69.1}, "LC-ωPBE-D3(BJ) against ωB97M-V": {"on_each_member's_sign": {"agree": 2, "disagree": 0}, "on_each_pair's_order": {"agree": 1, "disagree": 0}, "mean_difference": 19.0, "mean_absolute_difference_as_percent_of_the_mean_size": 12.7, "mean_absolute_difference_in_changes_between_members_as_percent_of_their_mean_size": 21.8}, "ωB97M-V in C-PCM against ωB97M-V": {"on_each_member's_sign": {"agree": 2, "disagree": 0}, "on_each_pair's_order": {"agree": 0, "disagree": 0, "too_close_to_tell": 1}, "mean_difference": 19.4, "mean_absolute_difference_as_percent_of_the_mean_size": 12.9, "mean_absolute_difference_in_changes_between_members_as_percent_of_their_mean_size": 169.1}}}]}